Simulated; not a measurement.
{"series": "Local modes of Mg_Si–v_N in β-Si₃N₄, by charge", "what_changes": "the charge", "about": "These values are gathered from the members' own records, and the series may have further members that aren't given here. A pair of members is compared in the methods that have both. The methods disagree on it if two put it in opposite orders, each by more than any stated margin, and it's otherwise too close to tell if one is within that margin. Signs are counted likewise. A percentage is null where the mean size is within the margin. Agreement between methods doesn't show that they're right.", "quantities": [{"quantity": "the harmonic wavenumber of the highest local vibrational mode of the defect's light atoms and their neighbours, in cm⁻¹", "methods_and_checks": ["Plane-wave PAW DFT in VASP, by finite displacements, in cells of 64 to 224 sites. Each method relaxes the defect itself, on one fixed lattice. A mode counts as local only outside the host's phonon bands, so a defect with none may still vibrate faster than one whose mode lies in a gap between them. Another method's value is for the mode that is highest in r²SCAN, though it may not be that method's own highest. It's r²SCAN's value times their ratio, which may be from a smaller cell or fewer k-points. A small v is a vacancy. For modes of heavier atoms, r²SCAN passed a check against 45 measured lines in semiconductors, with none in an oxide. It found no mode for one. Its harmonic values of the rest were 2.0% off on average and 9% at worst, and its changes between defects in one host were 8% off, with the right sign in 269 of the 270 that were over 3%. HSE06 was about 2% off, and PBEsol and RPBE 3 to 4% too low."], "members": [{"member": "-1", "note": "In r²SCAN it lies 7% above the host's phonon bands. It's mostly a motion of the atoms about the light ones.", "r²SCAN": 1196.0, "HSE06": 1203.0, "PBEsol": 1180.0, "RPBE": 1188.0}, {"member": "+1", "note": "In r²SCAN it lies 7% above the host's phonon bands. It's mostly a motion of the atoms about the light ones.", "r²SCAN": 1203.0, "HSE06": 1207.0, "PBEsol": 1181.0, "RPBE": 1190.0}], "agreement": {"margin": 10.0, "all methods": {"on_each_member's_sign": {"agree": 2, "disagree": 0}, "on_each_pair's_order": {"agree": 0, "disagree": 0, "too_close_to_tell": 1}}, "HSE06 against r²SCAN": {"on_each_member's_sign": {"agree": 2, "disagree": 0}, "on_each_pair's_order": {"agree": 0, "disagree": 0, "too_close_to_tell": 1}, "mean_difference": 5.5, "mean_absolute_difference_as_percent_of_the_mean_size": 0.5, "mean_absolute_difference_in_changes_between_members_as_percent_of_their_mean_size": null}, "PBEsol against r²SCAN": {"on_each_member's_sign": {"agree": 2, "disagree": 0}, "on_each_pair's_order": {"agree": 0, "disagree": 0, "too_close_to_tell": 1}, "mean_difference": -19.0, "mean_absolute_difference_as_percent_of_the_mean_size": 1.6, "mean_absolute_difference_in_changes_between_members_as_percent_of_their_mean_size": null}, "RPBE against r²SCAN": {"on_each_member's_sign": {"agree": 2, "disagree": 0}, "on_each_pair's_order": {"agree": 0, "disagree": 0, "too_close_to_tell": 1}, "mean_difference": -10.5, "mean_absolute_difference_as_percent_of_the_mean_size": 0.9, "mean_absolute_difference_in_changes_between_members_as_percent_of_their_mean_size": null}}}]}